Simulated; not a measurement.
{"material": "amorphous Si₉₅Ti₅ oxynitride with 16% N", "family": "silicate, aluminate and oxynitride glasses", "design": {"Al": 0, "Mg": 0, "Sr": 0, "La": 0, "Y": 0, "Sc": 0, "Ta": 0, "Ti": 5, "nitrogen": 16}, "nominal_atomic_percent": {"Si": 33.31, "Ti": 1.75, "O": 54.55, "N": 10.39}, "method": "One small cell of this glass, which a learned potential quenched from the melt. r²SCAN in the DFT code relaxed the atoms without spin, in a cell whose volume the potential had set, and HSE06 was run on the result. A gap lies between a cell's highest filled and lowest empty levels at Γ, so tail and defect states count. The formation energy is from the elements' crystals and O₂ and N₂ molecules, with no correction. The quench is many orders of magnitude faster than any real melt's, and the glass has no hydrogen or pores, so a deposited film may be denser or lighter. This composition may crystallise, unmix or lose nitrogen when it is really melted.", "check_against_measurements": "None of these values has been checked against measurements.", "atoms_in_the_cell": {"N": 8, "O": 44, "Si": 27, "Ti": 1}, "shows_crystalline_order": false, "formation_energy_ev_per_atom": -2.581, "r2scan_gap_ev": 2.861, "hse06_gap_ev": 4.013, "relaxation": {"converged": true, "steps": 6, "energy_change_ev": -0.07, "largest_force_left_ev_per_angstrom": 0.044}, "structure_from_the_learned_potential": {"cubic_cell_side_angstrom": 10.374, "positions_angstrom": {"N": [[5.104, 1.302, 4.132], [9.818, 10.343, 9.724], [7.24, 5.715, 7.159], [4.759, 10.098, 1.584], [7.784, 8.125, 8.789], [8.649, 8.362, 1.074], [9.494, 1.104, 5.024], [9.3, 4.046, 5.966]], "O": [[10.285, 6.636, 4.958], [5.18, 8.218, 4.274], [4.245, 1.201, 7.212], [7.015, 8.173, 6.083], [0.547, 2.586, 9.245], [3.781, 3.062, 9.043], [10.262, 6.146, 7.422], [5.23, 7.503, 7.882], [2.375, 7.521, 4.365], [7.952, 3.94, 1.583], [0.615, 0.841, 7.321], [3.736, 3.441, 5.752], [3.27, 1.951, 2.389], [0.895, 5.292, 9.522], [6.653, 3.084, 6.266], [2.355, 0.778, 9.203], [0.143, 3.867, 1.103], [7.713, 7.444, 3.534], [8.791, 4.017, 9.469], [3.15, 9.824, 3.642], [9.462, 5.945, 2.326], [4.243, 5.654, 9.399], [10.35, 8.277, 3.109], [3.778, 7.672, 2.159], [6.004, 7.945, 0.641], [6.002, 1.982, 1.539], [5.06, 0.885, 9.604], [1.245, 2.623, 5.119], [5.238, 3.735, 3.173], [0.73, 9.241, 5.423], [0.222, 7.98, 9.036], [3.798, 4.174, 1.05], [7.416, 9.877, 4.128], [3.724, 8.242, 9.96], [7.322, 0.163, 0.309], [1.58, 4.968, 5.876], [6.11, 3.902, 9.973], [7.546, 6.041, 0.155], [9.122, 0.437, 2.253], [2.663, 4.256, 3.508], [9.804, 3.498, 3.495], [2.457, 6.964, 8.097], [9.199, 9.5, 7.111], [7.587, 2.108, 3.615]], "Si": [[6.84, 7.304, 7.465], [9.326, 8.954, 8.639], [0.93, 6.609, 8.554], [7.676, 4.324, 6.527], [3.94, 7.111, 8.788], [2.334, 3.824, 5.051], [8.426, 0.704, 3.729], [4.494, 4.187, 9.96], [6.806, 8.402, 4.514], [9.028, 7.499, 2.529], [0.02, 3.957, 9.872], [6.083, 2.331, 3.126], [0.79, 7.926, 4.48], [3.787, 1.452, 8.771], [10.003, 2.771, 4.933], [7.548, 4.452, 0.076], [4.037, 0.598, 2.935], [8.824, 10.087, 0.803], [0.033, 5.428, 6.016], [7.47, 7.632, 0.031], [3.718, 3.542, 2.515], [3.652, 8.259, 3.673], [10.21, 10.372, 6.175], [5.823, 0.669, 0.621], [4.533, 8.488, 0.976], [0.72, 0.996, 8.948], [9.428, 4.34, 2.196]], "Ti": [[5.005, 2.175, 5.884]]}}, "structure_relaxed_by_dft": {"cubic_cell_side_angstrom": 10.374, "positions_angstrom": {"N": [[5.126, 1.295, 4.138], [9.818, 10.336, 9.709], [7.224, 5.723, 7.145], [4.758, 10.09, 1.599], [7.804, 8.088, 8.79], [8.634, 8.357, 1.079], [9.477, 1.103, 5.034], [9.303, 4.059, 5.96]], "O": [[10.274, 6.67, 4.972], [5.177, 8.23, 4.267], [4.256, 1.204, 7.212], [7.01, 8.176, 6.081], [0.524, 2.583, 9.243], [3.783, 3.071, 9.027], [10.291, 6.138, 7.427], [5.228, 7.522, 7.904], [2.371, 7.53, 4.361], [7.96, 3.943, 1.577], [0.618, 0.853, 7.315], [3.73, 3.404, 5.712], [3.288, 1.946, 2.416], [0.915, 5.282, 9.536], [6.65, 3.101, 6.235], [2.35, 0.789, 9.189], [0.155, 3.855, 1.113], [7.714, 7.445, 3.546], [8.801, 4.067, 9.483], [3.14, 9.833, 3.654], [9.461, 5.943, 2.335], [4.296, 5.664, 9.428], [10.339, 8.293, 3.113], [3.768, 7.672, 2.169], [5.982, 7.985, 0.602], [5.987, 1.967, 1.548], [5.043, 0.881, 9.614], [1.236, 2.62, 5.097], [5.249, 3.736, 3.178], [0.74, 9.267, 5.408], [0.245, 7.963, 9.047], [3.8, 4.148, 1.043], [7.404, 9.882, 4.121], [3.685, 8.234, 9.977], [7.317, 0.154, 0.313], [1.589, 4.982, 5.84], [6.118, 3.875, 9.983], [7.489, 6.045, 0.18], [9.111, 0.437, 2.245], [2.661, 4.259, 3.49], [9.794, 3.494, 3.495], [2.478, 6.932, 8.107], [9.242, 9.454, 7.109], [7.593, 2.113, 3.603]], "Si": [[6.829, 7.317, 7.465], [9.342, 8.919, 8.643], [0.953, 6.591, 8.567], [7.668, 4.341, 6.503], [3.948, 7.109, 8.813], [2.331, 3.817, 5.024], [8.416, 0.702, 3.722], [4.508, 4.181, 9.961], [6.799, 8.404, 4.508], [9.024, 7.496, 2.536], [0.022, 3.964, 9.885], [6.086, 2.34, 3.119], [0.789, 7.944, 4.476], [3.787, 1.459, 8.768], [9.993, 2.77, 4.93], [7.544, 4.46, 0.082], [4.049, 0.591, 2.953], [8.822, 10.082, 0.797], [0.043, 5.442, 6.014], [7.449, 7.637, 0.037], [3.731, 3.535, 2.515], [3.648, 8.273, 3.675], [10.213, 10.369, 6.183], [5.817, 0.654, 0.628], [4.507, 8.492, 0.983], [0.715, 1.002, 8.945], [9.427, 4.334, 2.188]], "Ti": [[5.02, 2.167, 5.878]]}}, "run_times": ["a learned potential's quench at 7 K/ps in LAMMPS, 4 melts to a run, 4 runs (402 atoms): 3,594 to 3,697 s each on 4 vCPUs (AMD EPYC).", "a learned potential's quench of 6 small cells in LAMMPS (80 atoms): 150 s on 4 vCPUs (AMD EPYC).", "r²SCAN relaxation, 6 runs (77 to 80 atoms): 15 to 54 s each on 16 vCPUs (AMD EPYC).", "r²SCAN single point, 6 runs (77 to 80 atoms): 5 to 8 s each on 16 vCPUs (AMD EPYC, Intel Xeon).", "HSE06 single point, 6 runs (77 to 80 atoms): 12 to 18 s each on 16 vCPUs (AMD EPYC)."]}